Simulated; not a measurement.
{"reaction": "TiBr4 + CH3OH → Ti(CH3O)Br3 + HBr", "what": "Protolysis in the gas: the CH3O of CH3OH takes the place of Br on Ti, and that leaves with its H.", "about": "One reaction of two uncharged molecules in the gas. The first is a precursor for atomic layer or chemical vapour deposition, a fragment of one or the product of its earlier exchanges, and the other a co-reactant, etchant, by-product or radical that it may meet. Such reactions run where doses overlap, and are only analogues of those on a surface. The reaction was listed by rule, so the same pair may react faster in another way, and its molecules may never have been made. Each is taken as a monomer, though some, such as BH3 and many of Al's, dimerise. Formulas show which atoms are joined, and no multiple bonds.", "method": {"program": "PySCF 2.15.1, in Gaussian basis sets with density fitting. Elements beyond Kr have scalar-relativistic core potentials, and lighter ones no relativity.", "search": "The learned potential OrbMol-v2 searched each molecule's shapes, conformers and spins. It sought the path from random guesses with the bonds half made, and by drawing the free molecules together, and followed each saddle down on both sides. Isomers of one complex are taken to interconvert freely.", "structures": "The lowest few forms of each molecule and the lowest path's saddles were relaxed in ωB97X-D3(BJ), in def2-TZVP with def2-SVP on C and H. So were that path's intermediates, and the reactants' complex and the deepest one where the potential binds them by over 34 kJ/mol, in one whole spin. That functional also gave the harmonic vibrations (by finite differences), the dipoles, the Mayer bond orders and the Hirshfeld charges, whose free atoms are spherical, spin-restricted Hartree–Fock ones.", "energies": "Single points on those structures in def2-TZVPD, with no counterpoise correction. ωB97M-V is the main method, and each molecule has the spin that is lowest in it. Open shells are unrestricted, and so is a singlet saddle, pair's complex or molecule with a partly filled d shell, where ωB97X-D3(BJ) finds that lower. Those states were tested for stability only in that functional, from which the others start. The d⁰ molecules of Cr, Ru and Os were tested too, unless a doubt says otherwise, but are taken as open shells only where all four functionals prefer that by 8 kJ/mol or more, since exact exchange favours it. Other singlet molecules are restricted and untested. r²SCAN has no exact exchange, and usually puts barriers too low. Spin–orbit coupling is left out, but for the levels of free O, OH and halogen atoms, which are from separate first-order PBE0 runs in our DFT code.", "CCSD(T)": "On restricted Hartree–Fock orbitals with a frozen core, in def2-TZVPP, plus MP2's change on going to def2-QZVPP. It isn't extrapolated to a complete basis. Transition metals' outer s and p shells, and the d shells of Ga to Br and In to I, are correlated in these valence bases with no counterpoise correction, which overbinds their saddles and complexes (by up to 26 kJ/mol, or 39%, in a few tests in MP2).", "thermal_terms": "Ideal gases at 1 bar, of rigid rotors with unscaled harmonic vibrations, each in one conformer. The entropy of modes under about 100 cm⁻¹ is damped by Grimme's formula. All the methods share these terms.", "rates": "Transition-state theory from the free reactants over each saddle, with Eckart's tunnelling. That is in series with their meeting, as hard spheres 5 Å across, and with the products' parting, by detailed balance with such a meeting (or for a single product, with its falling apart at kT/h). They're forward rates, in the limit of high pressure, with any complex in a steady state. An error of 10 kJ/mol changes one eightfold at 300 °C. The shared entropies' error can be tenfold too, and isn't in the spread."}, "known_errors": ["Against measurements on small molecules, ωB97M-V missed three of our five marks. Its reaction enthalpies are off by 7 kJ/mol on average (8%) in 27 cases with no transition metal, which passed, and by 20 (24%) in 14 with one, which missed. Its 16 rates of abstraction are off threefold on average, which passed. Its 12 other rates are off twentyfold, and their changes between like cases by 106%, which missed. The worst are its only two of transition metals: Ti(NMe2)4 with NH3 is ten million times too slow, for no known reason, and Fe(CO)4 with H2, which changes spin, 20,000 times too fast. Its 20 activation energies are off by 7 kJ/mol (42%), which missed. In that order CCSD(T), which lacks that Ti case, is off by 6%, 16%, elevenfold, eightfold and 21%. Four more cases have no calculated rate. Nearly all the rates are of silanes and germanes, and none is of Mo, W, Ru, Rh or Ir, nor of an exchange between centres, a silylation, an addition to an oxo or a transfer of O.", "In 47 random cases with a rate, most of them small, a separate search from other random starts gave one over ten times higher in 1 (2%), by 300,000 times, and over ten times lower in 2.", "DFT refines only the potential's lowest saddle for a stage, unless that fails. "], "molecules": {"TiBr4": {"spin": "singlet", "reacting_bonds": ["Ti–Br 2.30 Å, order 1.24"], "dipole_D": 0.0, "symmetry_number": 12}, "CH3OH": {"spin": "singlet", "reacting_bonds": ["H–O 0.96 Å, order 0.98"], "dipole_D": 1.78, "symmetry_number": 1}, "Ti(CH3O)Br3": {"spin": "singlet", "reacting_bonds": ["Ti–O 1.71 Å, order 1.18"], "dipole_D": 3.88, "symmetry_number": 3}, "HBr": {"spin": "singlet", "reacting_bonds": ["H–Br 1.42 Å, order 0.99"], "dipole_D": 0.95, "symmetry_number": 1}}, "reaction_enthalpy_at_298_K_kJ_mol": {"ωB97M-V": -25.2, "PW6B95-D3(BJ)": -16.0, "PBE0-D3(BJ)": -15.7, "r²SCAN-D4": -18.6, "CCSD(T)": -16.4, "range": "9.5 kJ/mol, 52% of their mean size", "signs": "agree"}, "of_which_zero_point_kJ_mol": -11.5, "reaction_entropy_at_298_K_J_mol_K": 8.8, "ωB97M-V_reaction_free_energy_at_1_bar_kJ_mol": {"100 °C": -28.0, "200 °C": -28.3, "300 °C": -28.7, "400 °C": -29.0}, "paths": [{"whole_spin": "singlet", "tries": 192, "path": "The lowest found. A lower one may exist.", "stages": [{"saddle_between": "the reactants' complex and the products' complex, by descents in DFT", "imaginary_mode_cm-1": "845i", "enthalpy_over_the_free_reactants_at_298_K_kJ_mol": {"ωB97M-V": 21.1, "PW6B95-D3(BJ)": 23.4, "PBE0-D3(BJ)": 15.8, "r²SCAN-D4": 10.6, "CCSD(T)": 23.3, "range": "12.8 kJ/mol, 68% of their mean size", "signs": "agree"}, "of_which_zero_point_kJ_mol": -11.7, "entropy_at_298_K_J_mol_K": -146.2, "parting": ["Ti–Br 2.88 Å, order 0.46", "H–O 1.32 Å, order 0.27"], "forming": ["Ti–O 1.86 Å, order 0.77", "H–Br 1.59 Å, order 0.64"], "charge_on_the_first_reactants_atoms_e": -0.09, "structure_Å": "Ti 0.00 0.00 0.00; Br 1.43 1.16 -1.40; Br -0.34 -1.93 -2.11; Br -2.23 0.55 -0.26; Br 0.47 1.01 2.04; C 0.90 -2.45 1.69; H 1.84 -2.98 1.44; H 1.08 -1.76 2.52; H 0.13 -3.18 1.97; O 0.46 -1.72 0.56; H 0.17 -2.23 -0.63"}], "lowest_complexes_found": [{"what": "the reactants' complex", "enthalpy_over_the_free_reactants_at_298_K_kJ_mol": {"ωB97M-V": -46.7, "PW6B95-D3(BJ)": -44.2, "PBE0-D3(BJ)": -42.8, "r²SCAN-D4": -43.0, "range": "3.9 kJ/mol, 9% of their mean size", "signs": "agree"}, "entropy_at_298_K_J_mol_K": -140.1, "parting": ["Ti–Br 2.37 Å, order 1.07", "H–O 0.97 Å, order 0.94"], "forming": ["Ti–O 2.22 Å, order 0.33", "H–Br 2.62 Å, order 0.03"], "charge_on_the_first_reactants_atoms_e": -0.2}]}], "rates": {"°C": [100, 200, 300, 400], "log10_rate_constant_cm3_per_molecule_and_s": {"ωB97M-V": [-16.9, -16.2, -15.7, -15.3], "PW6B95-D3(BJ)": [-17.2, -16.4, -15.9, -15.5], "PBE0-D3(BJ)": [-16.1, -15.6, -15.2, -14.9], "r²SCAN-D4": [-15.4, -15.0, -14.8, -14.5], "CCSD(T)": [-17.2, -16.4, -15.9, -15.5], "range": [1.8, 1.4, 1.1, 1.0]}, "ωB97M-V_log10_chance_per_collision": [-7.5, -6.9, -6.4, -6.1], "ωB97M-V_limited_at_300_°C_by": "a saddle", "ωB97M-V_tunnelling_factor_at_the_highest_saddle": [1.6, 1.4, 1.2, 1.2]}, "run_times": ["search over shapes, conformers and spins, with the learned potential OrbMol-v2, 4 runs (2 to 9 atoms): 12 to 26 s each on 4 vCPUs (AMD EPYC, Intel Xeon).", "ωB97X-D3(BJ) relaxations and vibrations, and single points in four functionals, in PySCF, 2 runs (5 to 9 atoms): 581 to 615 s each on 8 vCPUs (AMD EPYC).", "ωB97X-D3(BJ) relaxations and vibrations, and single points in four functionals, in PySCF, 2 runs (2 to 6 atoms): 10 to 31 s each on 4 vCPUs (AMD EPYC).", "search for a reaction's path, with the learned potential OrbMol-v2, 2 runs (11 atoms): 167 to 403 s each on 16 vCPUs (AMD EPYC).", "ωB97X-D3(BJ) saddle search and vibrations, and single points in four functionals, in PySCF (11 atoms): 3,878 s on 16 vCPUs (AMD EPYC).", "ωB97X-D3(BJ) relaxation of a complex, its vibrations, and single points in four functionals, in PySCF (11 atoms): 1,322 s on 16 vCPUs (AMD EPYC).", "CCSD(T) in a triple-zeta basis, and MP2 in that and a quadruple-zeta one, in PySCF (11 atoms): 5,601 s on 32 vCPUs (AMD EPYC).", "CCSD(T) in a triple-zeta basis, and MP2 in that and a quadruple-zeta one, in PySCF, 2 runs (5 to 9 atoms): 996 to 2,738 s each on 16 vCPUs (AMD EPYC).", "CCSD(T) in a triple-zeta basis, and MP2 in that and a quadruple-zeta one, in PySCF, 2 runs (2 to 6 atoms): 6 to 21 s each on 4 vCPUs (AMD EPYC)."]}